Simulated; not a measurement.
{"material": "amorphous Al₄₂Y₃₆Si₁₄Ta₈ oxide", "family": "silicate, aluminate and oxynitride glasses", "design": {"Al": 42, "Mg": 0, "Sr": 0, "La": 0, "Y": 36, "Sc": 0, "Ta": 8, "Ti": 0, "nitrogen": 0}, "nominal_atomic_percent": {"Al": 15.85, "Y": 13.59, "Si": 5.28, "Ta": 3.02, "O": 62.26}, "method": "One small cell of this glass, which a learned potential quenched from the melt. r²SCAN in the DFT code relaxed the atoms without spin, in a cell whose volume the potential had set, and HSE06 was run on the result. A gap lies between a cell's highest filled and lowest empty levels at Γ, so tail and defect states count. The formation energy is from the elements' crystals and O₂ and N₂ molecules, with no correction. The quench is many orders of magnitude faster than any real melt's, and the glass has no hydrogen or pores, so a deposited film may be denser or lighter. This composition may crystallise or unmix when it is really melted.", "check_against_measurements": "None of these values has been checked against measurements.", "atoms_in_the_cell": {"Al": 13, "O": 51, "Si": 5, "Ta": 2, "Y": 11}, "shows_crystalline_order": false, "formation_energy_ev_per_atom": -3.344, "r2scan_gap_ev": 3.917, "hse06_gap_ev": 5.045, "relaxation": {"converged": true, "steps": 7, "energy_change_ev": -0.096, "largest_force_left_ev_per_angstrom": 0.058}, "structure_from_the_learned_potential": {"cubic_cell_side_angstrom": 10.197, "positions_angstrom": {"Al": [[9.862, 2.954, 3.762], [1.677, 5.019, 8.809], [0.918, 7.568, 7.611], [4.026, 9.554, 3.357], [10.193, 0.467, 1.99], [4.168, 5.482, 9.627], [1.781, 2.103, 9.987], [5.531, 5.014, 2.657], [6.728, 0.043, 8.696], [6.76, 7.502, 6.99], [4.074, 2.074, 2.282], [8.628, 6.397, 9.538], [2.541, 1.261, 7.392]], "O": [[1.01, 9.355, 1.41], [2.998, 1.045, 3.693], [5.504, 6.061, 4.1], [8.303, 3.42, 7.322], [7.412, 7.475, 5.321], [9.772, 3.983, 2.338], [6.053, 3.117, 5.783], [7.425, 7.042, 0.457], [6.268, 9.142, 7.412], [7.227, 4.783, 2.354], [2.026, 7.584, 6.24], [8.696, 9.769, 1.64], [5.145, 4.029, 9.416], [9.895, 7.432, 10.18], [3.344, 2.11, 8.898], [1.393, 3.122, 4.147], [2.656, 8.484, 3.622], [8.364, 0.565, 8.917], [7.901, 2.577, 1.041], [6.747, 7.931, 2.735], [2.764, 5.612, 4.348], [1.288, 1.049, 5.878], [5.175, 8.828, 4.63], [7.716, 1.117, 5.845], [5.829, 1.552, 8.399], [3.286, 2.476, 6.001], [4.864, 5.962, 1.312], [7.893, 6.572, 7.939], [0.377, 5.898, 7.944], [8.713, 4.74, 0.013], [5.256, 0.812, 3.129], [4.285, 8.772, 1.724], [3.219, 5.299, 7.956], [2.584, 2.558, 1.346], [1.991, 8.193, 8.878], [0.068, 5.943, 4.848], [9.788, 1.216, 3.529], [4.391, 3.703, 2.964], [3.711, 0.018, 6.971], [5.257, 6.635, 6.737], [1.275, 0.937, 8.587], [9.887, 8.763, 7.322], [0.969, 3.494, 9.181], [1.112, 6.58, 2.393], [8.634, 3.49, 4.889], [6.238, 9.487, 0.027], [4.639, 7.255, 9.476], [0.23, 1.512, 0.594], [5.07, 1.855, 0.737], [2.483, 5.496, 0.181], [10.131, 8.479, 4.092]], "Si": [[4.874, 2.438, 9.411], [8.361, 4.075, 1.488], [2.229, 1.913, 4.852], [6.171, 7.556, 4.231], [7.63, 2.755, 5.98]], "Ta": [[5.735, 7.764, 0.849], [1.523, 7.14, 4.358]], "Y": [[9.112, 2.621, 9.238], [2.106, 4.534, 2.395], [9.632, 10.003, 5.525], [5.385, 0.835, 5.855], [2.304, 7.759, 0.908], [10.17, 9.603, 9.473], [8.981, 5.41, 6.343], [6.866, 0.746, 1.637], [3.836, 8.125, 7.52], [4.284, 4.862, 5.853], [9.237, 7.715, 2.153]]}}, "structure_relaxed_by_dft": {"cubic_cell_side_angstrom": 10.197, "positions_angstrom": {"Al": [[9.845, 2.957, 3.754], [1.677, 5.009, 8.806], [0.953, 7.549, 7.586], [4.036, 9.568, 3.361], [10.19, 0.47, 1.979], [4.157, 5.471, 9.613], [1.772, 2.093, 9.964], [5.493, 5.031, 2.671], [6.749, 0.052, 8.676], [6.743, 7.492, 7.005], [4.049, 2.081, 2.288], [8.615, 6.388, 9.554], [2.57, 1.276, 7.388]], "O": [[1.022, 9.36, 1.391], [2.96, 1.043, 3.663], [5.495, 6.064, 4.128], [8.313, 3.412, 7.317], [7.402, 7.466, 5.339], [9.739, 3.977, 2.328], [6.064, 3.141, 5.793], [7.417, 7.011, 0.506], [6.256, 9.138, 7.412], [7.181, 4.748, 2.36], [2.07, 7.576, 6.216], [8.69, 9.77, 1.643], [5.162, 4.03, 9.509], [9.871, 7.435, 10.182], [3.359, 2.17, 8.878], [1.373, 3.128, 4.149], [2.704, 8.451, 3.598], [8.39, 0.555, 8.887], [7.886, 2.543, 1.05], [6.729, 7.926, 2.743], [2.757, 5.597, 4.323], [1.301, 1.044, 5.881], [5.179, 8.84, 4.643], [7.702, 1.126, 5.838], [5.863, 1.574, 8.448], [3.297, 2.488, 5.951], [4.81, 6.028, 1.376], [7.893, 6.577, 7.953], [0.391, 5.887, 7.919], [8.686, 4.73, 0.03], [5.265, 0.865, 3.208], [4.346, 8.873, 1.713], [3.229, 5.258, 7.96], [2.563, 2.539, 1.336], [2.009, 8.156, 8.884], [0.083, 5.972, 4.884], [9.783, 1.225, 3.518], [4.345, 3.72, 2.95], [3.746, 0.054, 6.944], [5.242, 6.63, 6.751], [1.336, 0.9, 8.59], [9.92, 8.742, 7.296], [0.953, 3.483, 9.162], [1.121, 6.58, 2.405], [8.616, 3.496, 4.877], [6.279, 9.461, 0.001], [4.663, 7.246, 9.484], [0.215, 1.488, 0.557], [5.04, 1.822, 0.762], [2.48, 5.493, 0.182], [10.164, 8.493, 4.073]], "Si": [[4.878, 2.443, 9.439], [8.317, 4.052, 1.49], [2.211, 1.908, 4.834], [6.164, 7.562, 4.248], [7.638, 2.758, 5.982]], "Ta": [[5.736, 7.76, 0.849], [1.54, 7.13, 4.345]], "Y": [[9.077, 2.614, 9.253], [2.097, 4.526, 2.38], [9.649, 9.981, 5.508], [5.385, 0.879, 5.788], [2.348, 7.775, 0.965], [10.188, 9.591, 9.458], [8.984, 5.417, 6.34], [6.831, 0.712, 1.644], [3.845, 8.164, 7.516], [4.263, 4.858, 5.854], [9.222, 7.725, 2.134]]}}, "run_times": ["a learned potential's quench at 7 K/ps in LAMMPS, 4 melts to a run, 4 runs (400 atoms): 3,002 to 3,302 s each on 4 vCPUs (AMD EPYC).", "a learned potential's quench of 6 small cells in LAMMPS (79 atoms): 188 s on 4 vCPUs (AMD EPYC).", "r²SCAN relaxation, 6 runs (79 to 82 atoms): 19 to 46 s each on 16 vCPUs (AMD EPYC, Intel Xeon).", "r²SCAN single point, 6 runs (79 to 82 atoms): 7 to 13 s each on 16 vCPUs (Intel Xeon).", "HSE06 single point, 6 runs (79 to 82 atoms): 15 to 31 s each on 16 vCPUs (AMD EPYC, Intel Xeon)."]}